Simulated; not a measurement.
{"property": "local vibrational modes of a defect", "host": "monoclinic HfO₂", "formula": "HfO2", "defect": "an interstitial H paired with an interstitial O", "symbol": "H_i–O_i", "charge": "-1", "space_group_of_the_host": "P2_1/c", "series": ["Local modes of an interstitial H paired with another defect, in monoclinic HfO₂", "Local modes of H_i–O_i in monoclinic HfO₂, by charge", "Local modes of H_i–O_i(-1) across hosts"], "method": "Every value is calculated by DFT, and not measured, in the plane-wave PAW program VASP 6.6.1, and is in the meta-GGA r²SCAN unless it's under another method's name. The cell has 96 sites, on the lattice of r²SCAN in our DFT code, with one mean-value k-point, a cutoff of 500 eV and the PAW files H_GW, Hf_sv_GW and O_GW_new. Its charge has a uniform background, and its forces no correction for that. Each run began with a rough one in PBEsol, from neutral atoms, whose mismatch in charge can set off a BRMIX warning there. The form and spin that it starts from were the lowest at this charge in HSE06, in a search of many sites, shapes and spins in our DFT code, on an earlier build, in which this charge is stable for some Fermi levels. That leaves out states whose carrier spreads into the host's bands. Such a search misses a lower form in about 4% of cases. r²SCAN relaxed that start, and moved each light atom (H#1 and O#2) by ±0.02 Å along three axes. The other force constants began as the perfect supercell's in r²SCAN, with guessed springs for new bonds. Those that a local mode needs were then calculated, by further moves along it, until at least 95% of it lay along calculated moves. That analysis is by our own code. To compare methods, the screened hybrid HSE06 and the GGAs PBEsol and RPBE were each set to relax the defect in that cell, and to move it there along the highest of those modes, up to three (only the highest of a degenerate set), allowing for a small change in their shape. All keep that one lattice. Each method's own would change its values. A stretch's anharmonic levels solve Schrödinger's equation on r²SCAN's curve along that mode alone. That leaves out its coupling to bends, rotation and the neighbours' own motion, which matters most for H between two atoms or in a strong hydrogen bond. There is no dispersion term, spin–orbit coupling, temperature or zero-point expansion of the lattice.", "lab_check": "For modes of H, r²SCAN passed a check against 43 measured lines, mostly stretches, in Si, Ge, III–V and II–VI compounds and oxides. Taking the anharmonic fundamental where one is given, it was 3.3% off on average and 12% at worst, and its changes between defects in one host were 15% off, with the right sign in all 61 that were over 3%. Ten of those stretches have only a harmonic value, which was 5% too high on average. With the same anharmonic shifts, HSE06 was about 4% off (mostly too high), PBEsol 6% (mostly too low) and RPBE 3%. For modes of heavier atoms, r²SCAN passed a check against 45 measured lines in semiconductors, with none in an oxide. It found no mode for one. Its harmonic values of the rest were 2.0% off on average and 9% at worst, and its changes between defects in one host were 8% off, with the right sign in 269 of the 270 that were over 3%. HSE06 was about 2% off, and PBEsol and RPBE 3 to 4% too low. Over both H and heavier atoms, 45 isotope shifts were 4.6% off. Most of the measured lines were read in abstracts, reviews and tables, and no mode in a gap of the host's bands was among them.", "known_error": "In 95 defects in oxides, nitrides and other crystals with wide gaps, a cell of about twice this size changed local modes by 0.5% on average and 2.6% at most, but for one that relaxed otherwise. A 2×2×2 k-mesh changed those of about 120 defects by 0.2% on average and 3% at most. Harder PAW files at 950 eV changed 115 defects' modes by 0.5% on average and 7% at most. Moving every atom changed three defects' by at most 0.2%. A mode near a band's edge can count as local in one cell and not in another, and one can be missed if it's weakly localised, above all in a gap, or if it lies mostly on a displaced neighbour. Under 1,000 cm⁻¹ HSE06's values, which come from its forces, are now and then rough. ", "definitions": "A local mode here lies outside the perfect crystal's phonon bands (over 1% above their top, or in a gap and 2.5% clear of them), and has at least 30% of its kinetic energy on the light atoms and their neighbours. The defect's other atoms may have modes of their own, which are given apart, and only where they were calculated and lie over 2% above the bands. The point group is that of the atoms within about 3 Å of the defect, to 0.05 Å. Modes that it makes degenerate are given as one, at their mean, since the cell's shape and its k-points can split them, and can lower the point group too. Wavenumbers are harmonic unless they're called anharmonic, and are for each element's commonest isotope. Whether a mode shows in infrared absorption or Raman scattering isn't calculated. A light atom's force constants and own wavenumbers are with every other atom held, along its three principal axes, and aren't lines of a spectrum. Its quartiles are those of the wavenumbers among which its kinetic energy along that axis is shared once all atoms move. Inside the host's bands these are rough, since they rest mostly on the perfect crystal's force constants, and are no sharp lines. A small v is a vacancy.", "structure_in_r²SCAN": {"shape": "One H lies between the sites, with 1 O at 0.96 Å. One O lies between the sites, with 1 H at 0.96 Å, 3 Hf at 2.16 to 2.36 Å and 6 O at 2.29 to 2.62 Å. Those two atoms are 0.96 Å apart.", "point_group": "C1", "atoms_Å": {"H#1": "0.000 0.000 0.000", "O#2": "0.372 -0.672 0.583", "O#3": "1.458 1.485 0.101", "O#4": "-1.500 0.917 1.122", "Hf#5": "-0.713 -0.622 2.453", "Hf#6": "-0.265 -2.713 -0.042", "O#7": "1.119 -1.780 -1.280", "O#8": "0.248 -2.440 2.063", "Hf#9": "2.416 -0.283 -0.525", "Hf#10": "-0.345 2.465 -0.083", "O#11": "-1.985 -1.680 0.883", "O#12": "0.948 0.534 2.837", "O#13": "-0.948 0.889 -1.447"}, "largest_force_left_eV/Å": 0.006}, "electrons_in_r²SCAN": {"net_spin_μB": 0, "least_gap_within_one_spin_at_the_k_point_eV": 4.41, "energies_of_other_net_spins_above_it_unrelaxed_eV": {"2 μB": 4.62}}, "top_of_the_host's_phonon_bands_in_r²SCAN": "820 cm⁻¹, from the force constants of a perfect cell of 144 sites. Those lack the long-range field of the longest longitudinal optical waves, which may lie higher, or in a gap. Without that field a gap among the optical bands can also close, and a mode in it then isn't listed.", "local_modes": [{"r²SCAN_wavenumber_cm⁻¹": 3650, "degeneracy": 1, "lies": "345% above the host's phonon bands", "motion": "It mainly stretches O#2–H#1.", "shares_of_its_kinetic_energy": {"H#1": 0.94, "O#2": 0.06}, "moves_for_a_longest_of_1": {"H#1": "-0.39 0.72 -0.58", "O#2": "0.02 -0.04 0.04"}, "changes_of_bonds_with_those_moves": {"H#1–O#2": 1.06, "H#1–Hf#9": 0.33, "H#1–Hf#10": -0.78}, "isotopes_in_r²SCAN": [{"change": "D in place of H at H#1", "wavenumber_cm⁻¹": 2655, "shift_cm⁻¹": -994.9, "ratio_of_H's_to_D's": 1.375}, {"change": "¹⁸O in place of ¹⁶O at O#2", "wavenumber_cm⁻¹": 3638, "shift_cm⁻¹": -11.5}], "anharmonic_in_r²SCAN": {"fundamental_cm⁻¹": 3447, "change_from_the_harmonic_%": -5.6, "first_overtone_cm⁻¹": 6678, "fundamental_with_D_cm⁻¹": 2549, "ratio_of_H's_to_D's": 1.352, "change_in_O#2–H#1_in_Å_and_energy_in_eV": ["-0.251 2.996", "-0.126 0.509", "0.000 0.000", "0.126 0.272", "0.251 0.817", "0.377 1.394", "0.502 1.898"], "notes": ["Of the terms that are left out, the neighbours' giving way to its mean pull would by itself lower it by roughly 2%."]}, "by_method_cm⁻¹": {"r²SCAN": 3650, "HSE06": 3725, "PBEsol": 3446, "RPBE": 3542}, "methods'_range_as_%_of_their_mean": 7.8}, {"r²SCAN_wavenumber_cm⁻¹": 1021, "degeneracy": 1, "lies": "25% above the host's phonon bands", "motion": "H#1 moves across its bond to O#2: a bend, or wag.", "shares_of_its_kinetic_energy": {"H#1": 0.95, "O#2": 0.03}, "moves_for_a_longest_of_1": {"H#1": "-0.85 -0.05 0.52"}, "changes_of_bonds_with_those_moves": {"H#1–Hf#9": 0.94}, "isotopes_in_r²SCAN": [{"change": "D in place of H at H#1", "no_value": "It then mixes with other modes, or no longer counts as local."}, {"change": "¹⁸O in place of ¹⁶O at O#2", "wavenumber_cm⁻¹": 1020, "shift_cm⁻¹": -1.7}], "by_method_cm⁻¹": {"r²SCAN": 1021, "HSE06": 1044, "PBEsol": 989, "RPBE": 994}, "methods'_range_as_%_of_their_mean": 5.4}, {"r²SCAN_wavenumber_cm⁻¹": 856, "degeneracy": 1, "lies": "4% above the host's phonon bands, but so near them that the longest longitudinal optical waves, which the cell lacks, may reach it", "motion": "H#1 moves across its bond to O#2: a bend, or wag.", "shares_of_its_kinetic_energy": {"H#1": 0.8, "O#2": 0.11}, "moves_for_a_longest_of_1": {"H#1": "-0.35 -0.73 -0.59", "O#2": "0.01 0.02 0.09"}, "changes_of_bonds_with_those_moves": {"H#1–Hf#9": 0.14, "H#1–Hf#10": 0.65, "O#2–O#7": 0.11}, "isotopes_in_r²SCAN": [{"change": "D in place of H at H#1", "no_value": "It then mixes with other modes, or no longer counts as local."}, {"change": "¹⁸O in place of ¹⁶O at O#2", "wavenumber_cm⁻¹": 851, "shift_cm⁻¹": -4.9}], "by_method_cm⁻¹": {"r²SCAN": 856, "HSE06": 886, "PBEsol": 840, "RPBE": 839}, "methods'_range_as_%_of_their_mean": 5.6}], "light_atoms_in_r²SCAN": [{"atom": "H#1", "neighbours_Å": {"O#2": 0.964, "Hf#9": 2.489, "Hf#10": 2.491}, "nearest_N_O_or_F_that_it_faces": "O#13, at 1.94 Å from it and 2.88 Å from O#2, with an angle of 163° at the H", "principal_axes": [{"axis": "-0.38 0.72 -0.58", "force_constant_eV/Å²": 46.6, "own_wavenumber_cm⁻¹": 3546, "quartiles_cm⁻¹": [3650, 3650, 3650]}, {"axis": "0.86 0.06 -0.50", "force_constant_eV/Å²": 3.73, "own_wavenumber_cm⁻¹": 1004, "quartiles_cm⁻¹": [1020, 1020, 1020]}, {"axis": "0.33 0.69 0.64", "force_constant_eV/Å²": 2.42, "own_wavenumber_cm⁻¹": 808, "quartiles_cm⁻¹": [860, 860, 860]}], "harmonic_zero_point_energy_saved_by_D_meV": 95}, {"atom": "O#2", "neighbours_Å": {"H#1": 0.964, "Hf#5": 2.163, "Hf#6": 2.227, "O#7": 2.292, "O#8": 2.309, "Hf#9": 2.357, "O#3": 2.462, "O#4": 2.515, "O#11": 2.581, "O#12": 2.621}, "principal_axes": [{"axis": "0.31 -0.73 0.61", "force_constant_eV/Å²": 55.7, "own_wavenumber_cm⁻¹": 973, "quartiles_cm⁻¹": [260, 450, 590]}, {"axis": "-0.41 0.48 0.77", "force_constant_eV/Å²": 20.6, "own_wavenumber_cm⁻¹": 592, "quartiles_cm⁻¹": [400, 630, 640]}, {"axis": "0.86 0.49 0.15", "force_constant_eV/Å²": 11.4, "own_wavenumber_cm⁻¹": 441, "quartiles_cm⁻¹": [270, 360, 510]}]}], "bonds_by_method_Å": {"H#1–O#2": {"r²SCAN": 0.964, "HSE06": 0.961, "PBEsol": 0.982, "RPBE": 0.972}, "H#1···O#13": {"r²SCAN": 1.945, "HSE06": 1.935, "PBEsol": 1.921, "RPBE": 1.94}}, "host_crystal": {"primitive_cell_Å": ["5.1136 0.0000 -0.0068", "0.0000 5.1816 0.0000", "-0.8647 0.0000 5.2237"], "supercell_matrices": {"96 sites": [[0, 0, -2], [2, 0, 1], [-1, -2, 0]]}}, "run_times": ["r²SCAN relaxation, force constants and local modes, in VASP, in the small cell (98 atoms): 3,153 s on 32 vCPUs (AMD EPYC).", "HSE06 relaxation and displacements, in VASP, in the small cell (98 atoms): 6,268 s on 32 vCPUs (AMD EPYC).", "PBEsol relaxation and displacements, in VASP, in the small cell (98 atoms): 968 s on 16 vCPUs (AMD EPYC).", "RPBE relaxation and displacements, in VASP, in the small cell (98 atoms): 1,812 s on 16 vCPUs (AMD EPYC).", "r²SCAN single point at another spin, in VASP, in the small cell (98 atoms): 220 s on 32 vCPUs (AMD EPYC)."]}